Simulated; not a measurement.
{"interface": "coincidence interface of Ru(0001) with Si-terminated 3C-SiC(111)", "series": ["Clean interfaces of Ru(0001) with liners and caps", "Clean interfaces of conductors with Si-terminated 3C-SiC(111)"], "method": "Plane-wave PAW r²SCAN in our DFT code, at 0 K, with a smooth cutoff centred on 450 eV. The cell is a superlattice of 156 atoms and 76 Å², with no vacuum. The wire, Ru, has its own lattice, and its partner is strained to fit. The atoms and the period were relaxed with 3×3 k-points in the plane and 0.25 eV of Gaussian smearing. The works are from single points with 5×5 k-points and 0.2 eV, extrapolated to no smearing, each with a search for lower electronic states, magnetic ones included. The superlattice's k-points are staggered along z on purpose, for which our DFT code can warn of an asymmetric mesh. A parted cell has 13 Å of vacuum and a dipole correction, and was shaken and relaxed, with the atoms at the superlattice's second interface held. No reconstruction of a bare face was searched for. r²SCAN+rVV10, PBEsol and RPBE are single points on those structures, scaled to their own volumes of Ru.", "search": "The learned potentials PET-MAD-XS and PET-MAD proposed forms of a slab, in two independent searches. They made 54 relaxations and 96 short anneals, over translations of one crystal and over the number of Ru atoms at the interface. DFT's low forms then had 8 anneals of 20 ps on another learned potential. The orientation and the partner's termination were chosen, and not searched. The interface was kept sharp, so mixing and reaction weren't tried. r²SCAN relaxed 7 of the forms. The lowest (on the finer mesh, where several were close), or a more symmetric one within 0.03 eV of it, was closed into the superlattice, whose second interface is as cut. That was relaxed again when shaken, and with the potential's likeliest vacancies and extra Ru atoms. Nothing there was over 0.05 eV lower.", "known_errors": "On the same structures of nine interfaces with small repeats and no magnetic metal, two of them with compound wires, VASP's r²SCAN (with rVV10 for one), on other k-points, gave works of separation within 0.05 J/m², and within 1.4%, of our DFT code's. In 12 interfaces with elemental wires that were drawn at random, and in five on SiO2, further anneals of twice the length, from another seed, found no form over 0.05 eV lower. No conductor's thickness was tested. A real liner is often amorphous, off its formula, oxidised or mixed with the wire, and a small cell has no widely spaced misfit dislocations.", "lab_check": "This sort missed its lab check, of works of adhesion. Differences between pairs were off by 1.35 J/m², or 143% of their measured size. Ours was the weakest of the one to three interfaces that we calculated for a pair. Those are at 0 K, and their bare faces can be far more reactive than real ones, while most measurements were made hot.", "doubts": ["Some of these results are doubtful; see the notes after them."], "works": {"about": "The work of adhesion parts the two materials, and leaves a perfect face of Ru. It's also the work of separation. The last work parts the wire itself, and leaves its 12 nearest atoms in the cell on the partner, in the nearest minimum.", "work_of_adhesion_J_m2": {"r²SCAN": 4.11, "r²SCAN+rVV10": 4.69, "PBEsol": 4.55, "RPBE": 3.58}, "work_of_parting_within_the_wire_J_m2": {"r²SCAN": 5.15, "r²SCAN+rVV10": 5.92, "PBEsol": 5.75, "RPBE": 4.51}, "with_a_thicker_partner": {"about": "The change in r²SCAN's work of adhesion, on the relaxations' mesh, when the partner's middle is repeated and both cells are relaxed again.", "changes": [{"partner_thickness_A": 17.8, "J_m2": 0.0, "percent": 0.0}]}, "weaker_cut_by_the_works_of_separation_and_of_parting": {"between the materials": ["r²SCAN", "r²SCAN+rVV10", "PBEsol", "RPBE"]}}, "r²SCAN": {"surface_cells_of_wire_and_partner": [4, 3], "angle_between_their_shortest_lattice_vectors_deg": 30.0, "wire_strain_percent": 0, "partner_principal_strains_percent": [1.4, 1.4], "wire_thickness_A": 14.8, "partner_thickness_A": 10.3, "wire_atoms_in_a_full_layer": 12, "wire_atoms_added_at_the_interface": 0, "wires_outer_layers": [{"atoms": 12, "spacing_from_the_partners_first_layer_A": 2.27}], "pairs_across_the_interface": {"Ru-C": {"shortest_A": 2.71}, "Ru-Si": {"shortest_A": 2.44, "within_3.08_A": {"pairs_per_nm2": 23.7, "mean_A": 2.65}}}, "layers": {"the wire's first layer": {"Ru": {"atoms": 12, "bader_charge_e": -0.16, "range_of_heights_A": 0.14}}, "the partner's first layer": {"Si": {"atoms": 9, "bader_charge_e": 2.25, "range_of_heights_A": 0.0}}, "the wire's middle": {"Ru": {"atoms": 12, "bader_charge_e": -0.01}}, "the partner's middle": {"C": {"atoms": 18, "bader_charge_e": -2.84}, "Si": {"atoms": 18, "bader_charge_e": 2.85}}}, "work_functions_of_the_bare_faces_eV": {"wire": 4.99}, "sum_of_the_sizes_of_the_atoms_moments_muB": {"joined": 0.0, "parted between the materials": 8.8, "parted within the wire": 10.2}, "with_more_or_fewer_of_the_wires_atoms": {"about": "These are on the relaxations' mesh, with atoms taken from or given to bulk Ru. The search's slabs have only about 8 Å of the wire, with a free face, and could slide and rebuild. The defects began in the wire's first two layers, and were relaxed with the period and the second interface held, so the two can differ.", "lowest_formation_energy_found_in_the_superlattice_eV": {"vacancy": 1.96, "extra atom": 3.31}, "lowest_slab_found_by_atoms_added_eV": {"-1": 1.82, "0": 0.0, "+1": 3.03}}}, "structure": {"about": "The superlattice's repeat, relaxed in r²SCAN, in Å. The interface is at z = 12.53, with the wire below it, and x is the wire's [2-1-10].", "cell": [[5.408, 0.0, 0.0], [-2.704, 4.684, 0.0], [0.0, 0.0, 25.065]], "atoms": ["Ru 0.945 0.035 0.770", "Ru -0.420 2.393 0.770", "Ru 2.304 2.395 0.770", "Ru 3.647 0.046 0.773", "Ru -0.408 3.949 2.895", "Ru 3.646 1.607 2.895", "Ru 2.295 3.951 2.895", "Ru 0.943 1.608 2.910", "Ru -0.411 2.391 5.037", "Ru 0.942 0.043 5.037", "Ru 2.299 2.389 5.037", "Ru 3.647 0.046 5.055", "Ru -0.417 3.952 7.189", "Ru 2.297 3.942 7.189", "Ru 3.653 1.613 7.189", "Ru 0.943 1.608 7.193", "Ru 3.647 0.046 9.290", "Ru -0.398 2.390 9.308", "Ru 0.937 0.055 9.308", "Ru 2.291 2.378 9.308", "Ru -0.383 3.921 11.361", "Ru 2.307 3.986 11.361", "Ru 3.609 1.599 11.361", "Ru 0.943 1.608 11.503", "Si 2.804 1.603 13.668", "Si -2.696 4.682 13.668", "Si 0.017 3.222 13.668", "C 0.943 1.608 14.209", "C -1.761 3.169 14.364", "C 3.647 0.046 14.378", "Si 0.943 1.608 16.170", "Si -1.761 3.169 16.228", "Si 3.647 0.046 16.234", "C -0.845 1.609 16.829", "C 1.836 0.058 16.829", "C 1.838 3.156 16.829", "Si 1.840 3.160 18.720", "Si -0.849 1.609 18.720", "Si 1.839 0.055 18.720", "C 0.030 0.031 19.336", "C 0.034 3.187 19.336", "C 2.765 1.605 19.336", "Si 2.736 1.611 21.236", "Si 0.049 0.054 21.236", "Si 0.044 3.159 21.236", "C 0.943 1.608 21.711", "C -1.761 3.169 21.886", "C 3.647 0.046 21.921", "Ru -0.408 3.943 23.750", "Ru 3.641 1.611 23.750", "Ru 2.301 3.953 23.750", "Ru 0.943 1.608 23.803"]}, "notes_on_the_results": {"doubts": ["For the parted cell our DFT code warned of unconfirmed_state (in PBEsol).", "For the cell that is parted in the wire our DFT code warned of lost_moment (in PBEsol)."]}, "run_times": ["search for the interface's forms with the learned potentials PET-MAD-XS and PET-MAD, 2 runs (120 atoms): 919 to 928 s each on 16 vCPUs (AMD EPYC).", "r²SCAN relaxation of a bulk crystal, in our DFT code, 2 runs (2 to 8 atoms): 9 to 10 s each on 8 vCPUs (AMD EPYC).", "r²SCAN relaxation, in our DFT code, 4 runs (119 to 120 atoms): 34 to 181 s each on 16 vCPUs (AMD EPYC).", "r²SCAN relaxation, in our DFT code, 13 runs (119 to 157 atoms): 8 to 45 s each on one H200.", "anneals by molecular dynamics, and relaxations with a learned potential, and not DFT, 2 runs (119 to 120 atoms): 404 s each on one shared H100.", "r²SCAN single point, in our DFT code, 7 runs (120 to 156 atoms): 11 to 145 s each on one H200.", "search for the second interface's translation with the learned potential PET-MAD (156 atoms): 51 s on 8 vCPUs (AMD EPYC).", "search for vacancies and extra atoms with the learned potential PET-MAD (156 atoms): 85 s on 16 vCPUs (AMD EPYC).", "r²SCAN relaxation, in our DFT code, 2 runs (155 to 156 atoms): 11 to 22 s each on one H100.", "r²SCAN+rVV10 relaxation of a bulk crystal, in our DFT code (2 atoms): 10 s on 8 vCPUs (AMD EPYC).", "r²SCAN+rVV10 single point, in our DFT code, 2 runs (156 atoms): 40 to 110 s each on one H200.", "PBEsol relaxation of a bulk crystal, in our DFT code (2 atoms): 8 s on 8 vCPUs (AMD EPYC).", "PBEsol single point, in our DFT code, 3 runs (156 atoms): 25 to 89 s each on one H200.", "RPBE relaxation of a bulk crystal, in our DFT code (2 atoms): 10 s on 8 vCPUs (AMD EPYC).", "RPBE single point, in our DFT code, 3 runs (156 atoms): 32 to 88 s each on one H200.", "r²SCAN+rVV10 single point, in our DFT code (156 atoms): 72 s on one H100.", "r²SCAN relaxation, in our DFT code, 4 runs (156 to 210 atoms): 21 to 224 s each on 32 vCPUs (AMD EPYC, Intel Xeon)."]}